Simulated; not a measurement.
{"series": "Wet etching by H₂O₂ with HF, as an oxidant, with 3 further water molecules: Si(SiH₃)–SiH₃, with H or OH on the centre", "what_changes": "the number of OH groups on the centre", "about": "These values are gathered from the members' own records, and the series may have further members that aren't given here. A pair of members is compared in the methods that have both. The methods disagree on it if two put it in opposite orders, each by more than any stated margin, and it's otherwise too close to tell if one is within that margin. Signs are counted likewise. A percentage is null where the mean size is within the margin. Agreement between methods doesn't show that they're right.", "quantities": [{"quantity": "the free-energy barrier at 25 °C, in kJ/mol, as the largest rise from the separate reactants, their complex or an intermediate", "methods_and_checks": ["Each cluster is a free molecule, whose name gives the bond that breaks after a dash, or as atoms 1 and 2 of its SMILES, and one step's rate isn't a film's etch rate. The functionals' values are def2-TZVPD single points by PySCF 2.15.1, in SMD water unless another continuum is named, on B3LYP-D4's structures, which a learned potential proposed, and with B3LYP-D4's vibrations. Any CCSD(T) is Psi4 1.11's DLPNO, with MP2's correction to the basis limit and ωB97M-V's solvation. The separate reactants are the cluster alone, and the etchant with its waters, each at 1 mol/L but for water, which is pure. Every method's barrier is along the path whose top is the lowest found by ωB97M-V, though it may start from a minimum beside that path, and every method's highest free energy is on that same path, which needn't be the lowest by the other methods. These calculations missed their check against measurements. ωB97M-V's barriers are 13 kJ/mol (17%) off on average for molecules in water, and order 49 of 53 clearly different pairs rightly, but its differences are about as far off as the measured ones are large. Against films' etch rates it's 27 kJ/mol (30%) off for Si, Ge and their compounds, and 44 (54%) too low for metals' oxides. It orders only 24 of 35 clear pairs of films rightly, and wrongly makes nitride faster than silica in dilute HF, and Ge slower than Si in H₂O₂.", "In our oxidations by peroxides, ωB97M-V is on average 14 kJ/mol (about 12% of the barrier) above CCSD(T) at 100 highest saddles whose O–O is over 1.7 Å, by up to 49, but on average level with it at 292 shorter ones. So a barrier with a long O–O is probably too high, and its choice between two mechanisms with unlike O–O lengths is unreliable.", "The products' complex is the lowest oxidised form that was found, which may lie further steps beyond the last saddle.", "The etchant's parts start together, and the cost of bringing them together from a dilute bath is left out."], "members": [{"member": "SiH₂(SiH₃)–SiH₃", "note": "Oxidation in one step. Its zero leaves out the coming together of HF and H₂O₂ from a dilute bath, whose free energy is +10 kJ/mol by ωB97M-V at 1 mol/L, from three waters round each.", "ωB97M-V": 129.9, "PBE0-D3(BJ)": 114.5, "r²SCAN-D4": 80.7, "LC-ωPBE-D3(BJ)": 151.1, "CCSD(T)": 125.6, "ωB97M-V in C-PCM": 136.3}, {"member": "SiH(SiH₃)(OH)–SiH₃", "note": "Oxidation in one step. Its zero leaves out the coming together of HF and H₂O₂ from a dilute bath, whose free energy is +10 kJ/mol by ωB97M-V at 1 mol/L, from three waters round each.", "ωB97M-V": 98.0, "PBE0-D3(BJ)": 86.9, "r²SCAN-D4": 59.9, "LC-ωPBE-D3(BJ)": 114.6, "CCSD(T)": 98.4, "ωB97M-V in C-PCM": 101.7}, {"member": "Si(SiH₃)(OH)₂–SiH₃", "note": "Oxidation in several steps. Its zero leaves out the coming together of HF and H₂O₂ from a dilute bath, whose free energy is +10 kJ/mol by ωB97M-V at 1 mol/L, from three waters round each.", "ωB97M-V": 89.4, "PBE0-D3(BJ)": 74.0, "r²SCAN-D4": 60.1, "LC-ωPBE-D3(BJ)": 107.5, "ωB97M-V in C-PCM": 93.6}], "agreement": {"margin": 4.0, "all methods": {"on_each_member's_sign": {"agree": 3, "disagree": 0}, "on_each_pair's_order": {"agree": 2, "disagree": 0, "too_close_to_tell": 1}}, "PBE0-D3(BJ) against ωB97M-V": {"on_each_member's_sign": {"agree": 3, "disagree": 0}, "on_each_pair's_order": {"agree": 3, "disagree": 0}, "mean_difference": -14.0, "mean_absolute_difference_as_percent_of_the_mean_size": 13.2, "mean_absolute_difference_in_changes_between_members_as_percent_of_their_mean_size": 10.6}, "r²SCAN-D4 against ωB97M-V": {"on_each_member's_sign": {"agree": 3, "disagree": 0}, "on_each_pair's_order": {"agree": 2, "disagree": 0, "too_close_to_tell": 1}, "mean_difference": -38.9, "mean_absolute_difference_as_percent_of_the_mean_size": 36.7, "mean_absolute_difference_in_changes_between_members_as_percent_of_their_mean_size": 49.1}, "LC-ωPBE-D3(BJ) against ωB97M-V": {"on_each_member's_sign": {"agree": 3, "disagree": 0}, "on_each_pair's_order": {"agree": 3, "disagree": 0}, "mean_difference": 18.6, "mean_absolute_difference_as_percent_of_the_mean_size": 17.6, "mean_absolute_difference_in_changes_between_members_as_percent_of_their_mean_size": 11.4}, "ωB97M-V in C-PCM against ωB97M-V": {"on_each_member's_sign": {"agree": 3, "disagree": 0}, "on_each_pair's_order": {"agree": 3, "disagree": 0}, "mean_difference": 4.77, "mean_absolute_difference_as_percent_of_the_mean_size": 4.5, "mean_absolute_difference_in_changes_between_members_as_percent_of_their_mean_size": 6.7}, "CCSD(T) against ωB97M-V": {"on_each_member's_sign": {"agree": 2, "disagree": 0}, "on_each_pair's_order": {"agree": 1, "disagree": 0}, "mean_difference": -1.95, "mean_absolute_difference_as_percent_of_the_mean_size": 2.1, "mean_absolute_difference_in_changes_between_members_as_percent_of_their_mean_size": 14.7}}}, {"quantity": "the path's highest free energy above the separate reactants at 25 °C, in kJ/mol", "methods_and_checks": ["Each cluster is a free molecule, whose name gives the bond that breaks after a dash, or as atoms 1 and 2 of its SMILES, and one step's rate isn't a film's etch rate. The functionals' values are def2-TZVPD single points by PySCF 2.15.1, in SMD water unless another continuum is named, on B3LYP-D4's structures, which a learned potential proposed, and with B3LYP-D4's vibrations. Any CCSD(T) is Psi4 1.11's DLPNO, with MP2's correction to the basis limit and ωB97M-V's solvation. The separate reactants are the cluster alone, and the etchant with its waters, each at 1 mol/L but for water, which is pure. Every method's barrier is along the path whose top is the lowest found by ωB97M-V, though it may start from a minimum beside that path, and every method's highest free energy is on that same path, which needn't be the lowest by the other methods. These calculations missed their check against measurements. ωB97M-V's barriers are 13 kJ/mol (17%) off on average for molecules in water, and order 49 of 53 clearly different pairs rightly, but its differences are about as far off as the measured ones are large. Against films' etch rates it's 27 kJ/mol (30%) off for Si, Ge and their compounds, and 44 (54%) too low for metals' oxides. It orders only 24 of 35 clear pairs of films rightly, and wrongly makes nitride faster than silica in dilute HF, and Ge slower than Si in H₂O₂.", "In our oxidations by peroxides, ωB97M-V is on average 14 kJ/mol (about 12% of the barrier) above CCSD(T) at 100 highest saddles whose O–O is over 1.7 Å, by up to 49, but on average level with it at 292 shorter ones. So a barrier with a long O–O is probably too high, and its choice between two mechanisms with unlike O–O lengths is unreliable.", "The products' complex is the lowest oxidised form that was found, which may lie further steps beyond the last saddle.", "The etchant's parts start together, and the cost of bringing them together from a dilute bath is left out."], "members": [{"member": "SiH₂(SiH₃)–SiH₃", "ωB97M-V": 129.9, "PBE0-D3(BJ)": 114.5, "r²SCAN-D4": 80.7, "LC-ωPBE-D3(BJ)": 151.1, "CCSD(T)": 125.6, "ωB97M-V in C-PCM": 136.3}, {"member": "SiH(SiH₃)(OH)–SiH₃", "ωB97M-V": 98.0, "PBE0-D3(BJ)": 86.9, "r²SCAN-D4": 59.9, "LC-ωPBE-D3(BJ)": 114.6, "CCSD(T)": 98.4, "ωB97M-V in C-PCM": 101.7}, {"member": "Si(SiH₃)(OH)₂–SiH₃", "ωB97M-V": 89.4, "PBE0-D3(BJ)": 74.0, "r²SCAN-D4": 60.1, "LC-ωPBE-D3(BJ)": 107.5, "ωB97M-V in C-PCM": 93.6}], "agreement": {"margin": 4.0, "all methods": {"on_each_member's_sign": {"agree": 3, "disagree": 0}, "on_each_pair's_order": {"agree": 2, "disagree": 0, "too_close_to_tell": 1}}, "PBE0-D3(BJ) against ωB97M-V": {"on_each_member's_sign": {"agree": 3, "disagree": 0}, "on_each_pair's_order": {"agree": 3, "disagree": 0}, "mean_difference": -14.0, "mean_absolute_difference_as_percent_of_the_mean_size": 13.2, "mean_absolute_difference_in_changes_between_members_as_percent_of_their_mean_size": 10.6}, "r²SCAN-D4 against ωB97M-V": {"on_each_member's_sign": {"agree": 3, "disagree": 0}, "on_each_pair's_order": {"agree": 2, "disagree": 0, "too_close_to_tell": 1}, "mean_difference": -38.9, "mean_absolute_difference_as_percent_of_the_mean_size": 36.7, "mean_absolute_difference_in_changes_between_members_as_percent_of_their_mean_size": 49.1}, "LC-ωPBE-D3(BJ) against ωB97M-V": {"on_each_member's_sign": {"agree": 3, "disagree": 0}, "on_each_pair's_order": {"agree": 3, "disagree": 0}, "mean_difference": 18.6, "mean_absolute_difference_as_percent_of_the_mean_size": 17.6, "mean_absolute_difference_in_changes_between_members_as_percent_of_their_mean_size": 11.4}, "ωB97M-V in C-PCM against ωB97M-V": {"on_each_member's_sign": {"agree": 3, "disagree": 0}, "on_each_pair's_order": {"agree": 3, "disagree": 0}, "mean_difference": 4.77, "mean_absolute_difference_as_percent_of_the_mean_size": 4.5, "mean_absolute_difference_in_changes_between_members_as_percent_of_their_mean_size": 6.7}, "CCSD(T) against ωB97M-V": {"on_each_member's_sign": {"agree": 2, "disagree": 0}, "on_each_pair's_order": {"agree": 1, "disagree": 0}, "mean_difference": -1.95, "mean_absolute_difference_as_percent_of_the_mean_size": 2.1, "mean_absolute_difference_in_changes_between_members_as_percent_of_their_mean_size": 14.7}}}]}